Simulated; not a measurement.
{"material": "R-3m SrCN₂(01-12) on Pm-3m SrTiO₃(110)", "family": "junctions of semiconductors and insulators", "design": {"substrate": "SrTiO3", "film": "SrCN2", "fit": 1}, "method": "One abrupt interface between two stoichiometric slabs in vacuum, at 0 K, with the film strained to the substrate. Indices are on the axes of each space group's standard setting. Each crystal was relaxed beforehand in r²SCAN+rVV10 in VASP. The learned potential PET-MAD ranked its faces and endings, and with D3 chose the arrangement, and but for magnetic metals and some other magnets set the film's thinning and inner displacements and each slab's far face, which DFT holds as they are. r²SCAN+rVV10 in our DFT code (PAW, 480 eV, dipole correction) relaxed up to 6 Å on each side of the interface, and the same atoms of each slab alone, for up to three pairs of endings. The values are those of the pair with the highest work of separation less the cost of its two cuts, which is the potential's less what the bare slabs gain in DFT. Band edges are those of the unstrained bulk crystals in HSE06, plus any spin–orbit shift from r²SCAN in VASP, lined up by the atoms' potentials in each slab's middle, and followed to the interface along any field there.", "check_against_measurements": {"summary": "The valence offsets were compared with published measurements on 103 pairs, whatever face was measured, and the conduction offsets on 40, many of them derived from measured gaps. They were 0.91 and 0.93 eV off (root mean square). Half of the valence offsets were within 0.38 eV, but 19 missed by over 1 eV, and the worst by 3.9 eV. Sorted afterwards, those with a face that is said to be made neutral by a partly filled plane, or with a warning of a field, did no better than predicting no change, and those with a gap of over 6 eV were about 1.2 eV off. The work and the dipole are unchecked. About a fifth of the library was added after this comparison: most of its magnets, ordered alloys and semimetals, every crystal of over 24 atoms, and those with Pr, Nd or a noble gas.", "properties": {"valence offset": {"bar": "missed, with a mean error in a change of 0.92 eV, against a bar of 0.35 and 1.76 for predicting no change", "least_change_taken_as_resolved": "0.95 eV"}, "conduction offset": {"bar": "missed, with a mean error in a change of 0.70 eV, against a bar of 0.35 and 1.42 for predicting no change", "least_change_taken_as_resolved": "0.95 eV"}}}, "known_limit": "Our DFT code often warns that a k-mesh, which is shifted off Γ, lacks the crystal's symmetry. For 107 bulk crystals with that warning, the HSE06 gaps were within 0.1 eV of VASP's. Its effect on the slabs is untested.", "warnings": ["Nothing tests how far the two crystals would react in time, or whether this interface could be grown. Other faces, endings or oxygen contents can give very different values."], "caution": "Some of these results are doubtful; see the notes after them.", "substrate": {"formula": "SrTiO3", "space_group": "Pm-3m", "lattice_lengths_A": [3.902, 3.902, 3.902], "face": "(110)", "cells_in_the_ending": 1, "outer_planes_before_relaxing": "O, SrTiO at 1.4 Å, O₂ at 2.8 Å (the cut goes through a plane of O₂, and leaves it partly filled, with O)", "on_the_relaxed_bare_face": "each element's outermost atom lies at a depth of 0.0 Å for O, 1.0 Å for Ti and 1.0 Å for Sr", "hse06_gap_eV": 3.34, "r2scan_rvv10_gap_without_spin_orbit_coupling_eV": 2.27, "spin_orbit_coupling_included": true, "bare_ionisation_energy_eV": 7.16, "bare_electron_affinity_eV": 3.83}, "film": {"formula": "SrCN2", "space_group": "R-3m", "lattice_lengths_A": [3.952, 3.952, 15.122], "face": "(01-12)", "cells_in_the_ending": 1, "outer_planes_before_relaxing": "N, SrC at 0.5 Å, N at 1.0 Å", "on_the_relaxed_bare_face": "each element's outermost atom lies at a depth of 0.0 Å for N, 0.4 Å for C and 0.4 Å for Sr", "note": "The lattice lengths are the unstrained crystal's, and the bare levels the strained film's.", "hse06_gap_eV": 4.41, "r2scan_rvv10_gap_without_spin_orbit_coupling_eV": 3.46, "spin_orbit_coupling_included": true, "bare_ionisation_energy_eV": 5.19, "bare_electron_affinity_eV": 0.79}, "fit": "1 cell of SrCN₂(01-12) on 1 of SrTiO₃(110), with [2-1-10] along [001], in 21.5 Å² and 59 atoms; the film is strained by −0.3% and −1.3% in the plane and +2.0% along its normal", "values": {"valence_offset_eV": 0.49, "conduction_offset_eV": 1.56, "work_of_separation_J_per_m2": 1.34, "shortest_distance_across_A": 2.21, "interface_dipole_eV": -1.48, "alignment": "staggered (type II), with the lower conduction edge in SrTiO₃ and the higher valence edge in SrCN₂"}, "standard_errors": {}, "definitions": {"valence_offset_eV": "The film's valence edge less the substrate's.", "conduction_offset_eV": "The film's conduction edge less the substrate's.", "work_of_separation_J_per_m2": "The energy to part the interface into two relaxed slabs, with the film still strained.", "shortest_distance_across_A": "The shortest distance between an atom of the substrate and one of the film.", "interface_dipole_eV": "How far joining raises the film's levels against the substrate's, from where a common vacuum level puts them."}, "search": ["the learned potential PET-MAD, with D3's dispersion, relaxed 32 placings, and has a work of separation of 1.41 J/m² for this one", "SrTiO₃ ends, before relaxing and in one cell of its face, in O, SrTiO at 1.4 Å, O₂ at 2.8 Å (the cut goes through a plane of O₂, and leaves it partly filled, with O)", "SrCN₂ ends, before relaxing and in one cell of its face, in N, SrC at 0.5 Å, N at 1.0 Å"], "other_endings": [], "bonding": "shortest distance across 2.21 Å (N–Ti, the film's atom first); contacts within 1.17 times their covalent radii and 0.7 Å of both atoms' shortest: N–Ti 4.6 per nm² at 2.21 Å, Sr–O 13.9 per nm² at 2.51–2.71 Å, N–Sr 4.6 per nm² at 2.87 Å, C–Sr 4.6 per nm² at 3.00 Å", "structure": {"cell_A": [[3.902, 0.0, 0.0], [0.0, 5.518, 0.0], [0.0, 0.0, 50.4]], "symbols": "O Sr Ti O O O Sr Ti O O O Sr Ti O O O Sr Ti O O O Sr Ti O O O Sr Ti O O O Sr Ti O O N Sr C N N Sr C N N Sr C N N Sr C N N Sr C N N Sr C N", "substrate_atoms": 35, "positions_from_the_learned_potential_A": [[1.95, 4.44, 7.0], [0.0, 0.07, 8.08], [1.95, 3.03, 8.03], [0.0, 2.6, 7.91], [1.95, 1.2, 9.32], [1.95, 3.96, 9.58], [0.0, 2.79, 10.85], [1.95, 0.07, 10.81], [0.0, 5.5, 10.82], [1.95, 4.14, 12.2], [1.95, 1.38, 12.2], [0.0, 0.0, 13.58], [1.95, 2.76, 13.58], [0.0, 2.76, 13.58], [1.95, 1.38, 14.96], [1.95, 4.14, 14.96], [0.0, 2.76, 16.34], [1.95, 0.0, 16.34], [0.0, 0.0, 16.34], [1.95, 4.14, 17.72], [1.95, 1.38, 17.72], [0.0, 0.0, 19.1], [1.95, 2.76, 19.1], [0.0, 2.76, 19.1], [1.96, 1.39, 20.51], [1.96, 4.15, 20.43], [3.89, 2.77, 21.84], [1.92, 0.02, 21.86], [0.01, 5.49, 21.85], [1.96, 4.0, 23.12], [1.96, 1.22, 23.32], [3.85, 0.09, 24.61], [1.93, 2.86, 24.61], [0.02, 2.69, 24.6], [2.01, 4.15, 25.86], [2.74, 1.28, 43.4], [0.79, 5.26, 42.96], [2.74, 2.43, 43.0], [2.74, 3.6, 42.58], [0.79, 5.4, 40.4], [2.74, 3.74, 39.93], [0.79, 0.99, 39.87], [0.79, 2.09, 39.33], [2.74, 4.09, 37.34], [0.79, 2.39, 36.72], [2.74, 5.15, 36.72], [2.74, 0.69, 36.1], [0.79, 2.68, 34.16], [2.74, 0.98, 33.54], [0.79, 3.74, 33.54], [0.79, 4.8, 32.92], [2.73, 1.29, 30.93], [0.8, 5.12, 30.37], [2.73, 2.34, 30.29], [2.73, 3.4, 29.65], [0.68, 0.22, 27.91], [3.87, 3.21, 27.27], [1.39, 0.8, 27.12], [2.02, 1.47, 26.29]], "relaxed_positions_A": [[1.95, 4.44, 7.0], [0.0, 0.07, 8.08], [1.95, 3.03, 8.03], [0.0, 2.6, 7.91], [1.95, 1.2, 9.32], [1.95, 3.96, 9.58], [0.0, 2.79, 10.85], [1.95, 0.07, 10.81], [0.0, 5.5, 10.82], [1.95, 4.14, 12.2], [1.95, 1.38, 12.2], [0.0, 0.0, 13.58], [1.95, 2.76, 13.58], [0.0, 2.76, 13.58], [1.95, 1.38, 14.96], [1.95, 4.14, 14.96], [0.0, 2.76, 16.34], [1.95, 0.0, 16.34], [0.0, 0.0, 16.34], [1.95, 4.14, 17.72], [1.95, 1.38, 17.72], [0.0, 0.0, 19.1], [1.95, 2.76, 19.1], [0.0, 2.76, 19.1], [1.95, 1.4, 20.52], [1.95, 4.15, 20.44], [3.89, 2.77, 21.83], [1.93, 0.02, 21.86], [0.0, 5.49, 21.86], [1.96, 4.0, 23.13], [1.96, 1.21, 23.33], [3.86, 0.08, 24.61], [1.93, 2.86, 24.6], [0.01, 2.69, 24.61], [2.0, 4.15, 25.86], [2.75, 1.27, 43.41], [0.8, 5.24, 42.97], [2.75, 2.42, 43.02], [2.75, 3.58, 42.59], [0.8, 5.39, 40.42], [2.75, 3.73, 39.94], [0.8, 0.97, 39.88], [0.8, 2.08, 39.34], [2.75, 4.08, 37.36], [0.8, 2.37, 36.73], [2.75, 5.13, 36.74], [2.75, 0.67, 36.12], [0.8, 2.67, 34.17], [2.75, 0.97, 33.55], [0.8, 3.73, 33.55], [0.8, 4.78, 32.93], [2.75, 1.29, 30.96], [0.81, 5.12, 30.37], [2.75, 2.34, 30.32], [2.75, 3.39, 29.68], [0.68, 0.23, 27.95], [3.87, 3.22, 27.26], [1.39, 0.81, 27.15], [2.01, 1.46, 26.31]], "largest_force_eV_per_A": 0.05}, "notes_on_the_results": {"warnings": ["SrTiO₃'s bare levels, and so the dipole, are those of its partly filled plane, and may be far from a real surface's. So may the line-up, where the crystals hardly bond.", "The joined cell has rearranged, moving an atom of N in SrCN₂ by 1.3 Å, and another search could end elsewhere."]}, "run_times": ["structure search with the learned potential PET-MAD and D3 (59 atoms): 198 s on 16 vCPUs (AMD EPYC).", "r²SCAN+rVV10 potentials and edges of a bulk crystal in our DFT code, 2 runs (4 to 5 atoms): 4 to 8 s each on 16 vCPUs (AMD EPYC).", "HSE06 band edges of a bulk crystal in our DFT code, 2 runs (4 to 5 atoms): 5 to 6 s each on 16 vCPUs (AMD EPYC, Intel Xeon).", "r²SCAN+rVV10 relaxation of a slab in our DFT code, 3 runs (24 to 59 atoms): 27 to 240 s each on 16 vCPUs (AMD EPYC, Intel Xeon).", "r²SCAN+rVV10 single point of a slab in our DFT code, 3 runs (24 to 59 atoms): 15 to 54 s each on 16 vCPUs (AMD EPYC, Intel Xeon)."]}